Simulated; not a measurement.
{"formula": "YBi7Ti6O24", "space_group": "P1", "property": "Bader charges", "method": {"name": "r²SCAN, with Bader's analysis of the density", "program": "our DFT code", "known_error": "In our tests on over 100 crystals, our DFT code's and VASP's mean charges of an element differed by 0.01 e in the median, and by about 0.3 e at most, in perchlorates, where our DFT code's match a calculation with all the electrons."}, "notes": ["Sites are numbered by element in the order of the structure's list, and are given only where an element's atoms differ by 0.05 e or more.", "A Bader charge is not an oxidation state: in a salt it's usually smaller, and in an alloy it also counts how the atoms share the space.", "Our own script averages the atoms' charges, and gives any maximum of the density on a bond between two like atoms of a non-metal or metalloid to those atoms.", "The values leave out spin–orbit coupling."], "structure": {"cell": {"a": 5.376, "b": 5.434, "c": 16.879, "alpha": 80.74, "beta": 89.97, "gamma": 89.63}, "sites": [["Y", "1a", 0.0004, -0.0004, 0.0001], ["Bi", "1a", 0.0031, 0.1528, 0.7384], ["Bi", "1a", 0.0151, 0.8895, 0.2868], ["Bi", "1a", 0.4695, 0.3913, 0.2865], ["Bi", "1a", 0.4803, 0.6511, 0.737], ["Bi", "1a", 0.4812, 0.496, 0.0061], ["Bi", "1a", 0.5097, 0.7985, 0.441], ["Bi", "1a", 0.9759, 0.297, 0.4407], ["Ti", "1a", 0.4987, 0.8991, 0.1249], ["Ti", "1a", 0.496, 0.167, 0.6124], ["Ti", "1a", 0.4981, 0.0245, 0.8804], ["Ti", "1a", 0.979, 0.5262, 0.881], ["Ti", "1a", 0.9836, 0.3949, 0.1244], ["Ti", "1a", 0.9854, 0.6673, 0.6123], ["O", "1a", 0.0588, 0.3339, 0.2295], ["O", "1a", 0.0566, 0.5403, 0.7667], ["O", "1a", 0.1868, 0.7741, 0.9059], ["O", "1a", 0.1949, 0.6782, 0.0869], ["O", "1a", 0.2138, 0.3686, 0.6328], ["O", "1a", 0.2334, 0.5689, 0.3679], ["O", "1a", 0.2486, 0.0692, 0.3676], ["O", "1a", 0.2649, 0.8692, 0.6322], ["O", "1a", 0.2684, 0.1682, 0.0901], ["O", "1a", 0.2681, 0.2589, 0.9034], ["O", "1a", 0.4205, 0.0412, 0.766], ["O", "1a", 0.4232, 0.8295, 0.2304], ["O", "1a", 0.5322, 0.2167, 0.5093], ["O", "1a", 0.5817, 0.9156, 0.9947], ["O", "1a", 0.6801, 0.5737, 0.1242], ["O", "1a", 0.6821, 0.7023, 0.8637], ["O", "1a", 0.7289, 0.3995, 0.6488], ["O", "1a", 0.7331, 0.5703, 0.3676], ["O", "1a", 0.7498, 0.8982, 0.6498], ["O", "1a", 0.7502, 0.0702, 0.3682], ["O", "1a", 0.7893, 0.0787, 0.1233], ["O", "1a", 0.7889, 0.201, 0.8668], ["O", "1a", 0.909, 0.415, 0.9946], ["O", "1a", 0.9475, 0.7187, 0.5093]], "relaxed_in": "r²SCAN", "starting_structure": "a guess, made by putting other elements into another crystal's structure, and relaxing or resizing it with learned potentials"}, "values": {"mean_charges_e": {"Y": 2.26, "Bi": 1.99, "Ti": 2.31, "O": -1.25}, "charges_of_unlike_sites_e": {"O1": -1.2, "O2": -1.28, "O3": -1.29, "O4": -1.3, "O5": -1.26, "O6": -1.23, "O7": -1.23, "O8": -1.26, "O9": -1.29, "O10": -1.27, "O11": -1.28, "O12": -1.21, "O13": -1.15, "O14": -1.33, "O15": -1.25, "O16": -1.25, "O17": -1.28, "O18": -1.23, "O19": -1.27, "O20": -1.23, "O21": -1.25, "O22": -1.26, "O23": -1.32, "O24": -1.15}, "mean_basin_volumes_Å3": {"Y": 12.0, "Bi": 17.8, "Ti": 7.1, "O": 12.8}}, "ground_state": {"method": "r²SCAN", "program": "our DFT code", "energy_above_hull_meV_per_atom": 1, "magnetic_order": "none"}, "notes_on_the_results": {"notes": ["The remaining notes are on the crystal's structure and ground state.", "Without spin–orbit coupling, a wide gap in r²SCAN of an oxide of Bi is typically within about 10% of the measured edge of absorption."]}, "run_times": {"this_property": ["Our DFT code, r²SCAN single point with Bader charges (38 atoms, 84 k-points): 59 s on 16 vCPUs (AMD EPYC)."]}}